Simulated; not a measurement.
{"series": "Pairs of Ge on a site of C with a defect on a site of C in diamond, at the charge 0", "what_changes": "the partner", "about": "These values are gathered from the members' own records, and the series may have further members that aren't given here. A pair of members is compared in the methods that have both. The methods disagree on it if two put it in opposite orders, each by more than any stated margin, and it's otherwise too close to tell if one is within that margin. Signs are counted likewise. A percentage is null where the mean size is within the margin. Agreement between methods doesn't show that they're right.", "quantities": [{"quantity": "the relaxation volume, in Å³", "methods_and_checks": ["Plane-wave PAW DFT, from supercells' stresses, with each method on its own lattice. Against measurements, and as a share of their mean size, HSE06 missed the volumes of 12 dopants in Si, Ge, GaAs and diamond by 20% on average, the pressure shifts of 16 levels in Si, Ge, GaAs and InP by 19%, and the traceless dipoles of 6 defects in Si and diamond by 26%, with every clear sign right. Most of those levels' shifts are largely the band's own. No other host was checked, and so no oxide or nitride."], "members": [{"member": "Al on a site of C", "note": "In the search this pair lay above its separated parts at every Fermi level, so it isn't bound, and would last only while they can't move.", "HSE06": 19.1, "DD-r²SCAN": 19.2, "r²SCAN": 19.6}, {"member": "B on a site of C", "HSE06": 12.1, "DD-r²SCAN": 12.2, "r²SCAN": 12.4}, {"member": "Be on a site of C", "HSE06": 10.9, "DD-r²SCAN": 11.0, "r²SCAN": 11.3}, {"member": "Mg on a site of C", "HSE06": 17.2, "DD-r²SCAN": 17.3, "r²SCAN": 17.7}, {"member": "N on a site of C", "HSE06": 12.2, "DD-r²SCAN": 12.3, "r²SCAN": 12.5}, {"member": "O on a site of C", "HSE06": 12.3, "DD-r²SCAN": 12.3, "r²SCAN": 12.7}, {"member": "a vacancy of C", "HSE06": 5.2, "DD-r²SCAN": 5.2, "r²SCAN": 5.3}], "agreement": {"margin": 0.7, "all methods": {"on_each_member's_sign": {"agree": 7, "disagree": 0}, "on_each_pair's_order": {"agree": 18, "disagree": 0, "too_close_to_tell": 3}}, "DD-r²SCAN against HSE06": {"on_each_member's_sign": {"agree": 7, "disagree": 0}, "on_each_pair's_order": {"agree": 18, "disagree": 0, "too_close_to_tell": 3}, "mean_difference": 0.0714, "mean_absolute_difference_as_percent_of_the_mean_size": 0.6, "mean_absolute_difference_in_changes_between_members_as_percent_of_their_mean_size": 0.9}, "r²SCAN against HSE06": {"on_each_member's_sign": {"agree": 7, "disagree": 0}, "on_each_pair's_order": {"agree": 18, "disagree": 0, "too_close_to_tell": 3}, "mean_difference": 0.357, "mean_absolute_difference_as_percent_of_the_mean_size": 2.8, "mean_absolute_difference_in_changes_between_members_as_percent_of_their_mean_size": 3.1}}}]}